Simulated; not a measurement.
{"material": "P6₃/mcm Mn₅Ge₃(10-10) on F-43m BeSe(110)", "family": "metals on semiconductors and insulators", "design": {"substrate": "BeSe", "film": "Mn5Ge3", "fit": 1}, "method": "One abrupt interface between two stoichiometric slabs in vacuum, at 0 K, with the film strained to the substrate. Indices are on the axes of each space group's standard setting. Each crystal was relaxed beforehand in r²SCAN+rVV10 in VASP. The learned potential PET-MAD ranked its faces and endings, and with D3 chose the arrangement, and but for magnetic metals and some other magnets set the film's thinning and inner displacements and each slab's far face, which DFT holds as they are. r²SCAN+rVV10 in our DFT code (PAW, 480 eV, dipole correction) relaxed up to 6 Å on each side of the interface, and the same atoms of each slab alone, for up to three pairs of endings. The values are those of the pair with the highest work of separation less the cost of its two cuts, which is the potential's less what the bare slabs gain in DFT. Band edges are those of the unstrained bulk crystals in HSE06, plus any spin–orbit shift from r²SCAN in VASP, lined up by the atoms' potentials in each slab's middle, and followed to the interface along any field there.", "check_against_measurements": {"summary": "The barriers were compared with published measurements on 249 pairs, whatever face was measured and with a pair's two barriers related by its measured gap, and were 0.45 eV off for electrons and 0.53 for holes (root mean square), with the largest misses on wide gaps. Their differences between two substrates under one metal beat predicting none, though for electrons only narrowly without the gaps of over 5 eV, but those between two metals on one substrate didn't: they were 0.44 eV off against 0.38, though 70% of those measured at 0.2 eV or more had the right sign. The works were compared with those of 62 pairs, mostly from liquid drops on ceramics or glass and then raised by 28% (the median by which the solid metals' calculated surface energies exceed their liquids' measured surface tensions), and were 0.76 J/m² too high on average, most of all on nitrides, SiC and diamond, and their differences were worse than predicting none (1.04 against 0.54 J/m²). The dipole is unchecked. Where two metals' barriers were calculated to differ by 0.65 eV or more, the measured difference was typically a third of that, so a ranking of metals is the calculation's, and may not hold in real contacts. The 25 electron barriers that were calculated at 0.6 eV or less, with 1.5 eV or more for holes, were 0.5 eV too low on average. About a fifth of the library was added after this comparison: most of its magnets, ordered alloys and semimetals, every crystal of over 24 atoms, and those with Pr, Nd or a noble gas. Eleven electron barriers with those metals, seven of them Cr's, were then 0.77 eV off, or 0.43 without Cr on BN, which was 2.2 eV too low. Three more were stopped unfinished.", "properties": {"electron barrier": {"bar": "missed, with an error in a change of substrate of 0.63 eV, against a bar of 0.40 and 1.31 for predicting no change", "least_change_taken_as_resolved": "0.65 eV"}, "hole barrier": {"bar": "missed, with an error in a change of substrate of 0.80 eV, against a bar of 0.40 and 1.71 for predicting no change", "least_change_taken_as_resolved": "0.8 eV"}}, "failed": {"a barrier's change between two metals on one substrate": "an error of 0.44 eV, against a bar of 0.40 and 0.38 for predicting no change", "work of separation": "an error in a change of 1.04 J/m², against a bar of 0.45 and 0.54 for predicting no change"}}, "known_limit": "Against measurements of liquid metals on crystals with a gap, this method's works of separation did worse than predicting no change. They are those of ideal, clean faces, and can be many times the measured ones, above all on diamond, SiC and nitrides. Our DFT code often warns that a k-mesh, which is shifted off Γ, lacks the crystal's symmetry. For 107 bulk crystals with that warning, the HSE06 gaps were within 0.1 eV of VASP's. Its effect on the slabs is untested.", "warnings": ["r²SCAN often makes a magnetic metal's moments too large, as it may Mn₅Ge₃'s.", "Nothing tests how far the two crystals would react in time, or whether this interface could be grown. Other faces, endings or oxygen contents can give very different values."], "substrate": {"formula": "BeSe", "space_group": "F-43m", "lattice_lengths_A": [5.156, 5.156, 5.156], "face": "(110)", "cells_in_the_ending": 1, "outer_planes_before_relaxing": "BeSe, BeSe at 1.8 Å", "on_the_relaxed_bare_face": "each element's outermost atom lies at a depth of 0.0 Å for Se and 0.5 Å for Be", "hse06_gap_eV": 3.34, "r2scan_rvv10_gap_without_spin_orbit_coupling_eV": 3.06, "spin_orbit_coupling_included": true, "bare_ionisation_energy_eV": 6.39, "bare_electron_affinity_eV": 3.05}, "film": {"formula": "Mn5Ge3", "space_group": "P6_3/mcm", "lattice_lengths_A": [7.166, 7.166, 4.981], "face": "(10-10)", "cells_in_the_ending": 1, "outer_planes_before_relaxing": "Ge₂, Mn₂ at 0.4 Å, Mn₂ at 1.0 Å, Mn₂Ge₂ at 2.5 Å", "on_the_relaxed_bare_face": "each element's outermost atom lies at a depth of 0.0 Å for Ge and 0.5 Å for Mn", "note": "The lattice lengths are the unstrained crystal's, and the bare levels the strained film's.", "bare_work_function_eV": 4.84}, "fit": "1 cell of Mn₅Ge₃(10-10) on 2 of BeSe(110), with [0001] along [001], in 37.6 Å² and 72 atoms; the film is strained by +3.5% and +1.8% in the plane and −2.9% along its normal", "values": {"electron_barrier_eV": 1.55, "hole_barrier_eV": 1.78, "work_of_separation_J_per_m2": 0.55, "shortest_distance_across_A": 2.26, "interface_dipole_eV": 0.23}, "standard_errors": {}, "definitions": {"electron_barrier_eV": "The substrate's conduction edge less the Fermi level.", "hole_barrier_eV": "The Fermi level less the substrate's valence edge.", "work_of_separation_J_per_m2": "The energy to part the interface into two relaxed slabs, with the film still strained.", "shortest_distance_across_A": "The shortest distance between an atom of the substrate and one of the film.", "interface_dipole_eV": "How far joining raises the film's levels against the substrate's, from where a common vacuum level puts them."}, "search": ["the learned potential PET-MAD, with D3's dispersion, relaxed 32 placings, and has a work of separation of 1.02 J/m² for this one", "BeSe ends, before relaxing and in one cell of its face, in BeSe, BeSe at 1.8 Å", "Mn₅Ge₃ ends, before relaxing and in one cell of its face, in Ge₂, Mn₂ at 0.4 Å, Mn₂ at 1.0 Å, Mn₂Ge₂ at 2.5 Å", "the potential has no spin, and was given V in place of Mn", "in the search, magnetic Mn₅Ge₃ kept its bulk's structure throughout"], "other_endings": [], "bonding": "shortest distance across 2.26 Å (Ge–Be, the film's atom first); contacts within 1.17 times their covalent radii and 0.7 Å of both atoms' shortest: Ge–Be 2.7 per nm² at 2.26 Å, Ge–Se 2.7 per nm² at 2.49 Å, Mn–Se 5.3 per nm² at 2.63–2.83 Å, Mn–Be 2.7 per nm² at 2.64 Å", "magnetism": ["bulk Mn₅Ge₃ is ferromagnetic, with 2.8 to 3.5 µB on Mn and 15.3 µB for each formula unit, which came lowest from 7 collinear starts in VASP's r²SCAN before it was relaxed, by 80 meV for each magnetic atom; longer and non-collinear orders weren't tried, and the real crystal's may differ", "in our DFT code's spheres, which differ from VASP's, its magnetic atoms nearest the interface have 3.4 to 3.8 µB on Mn, against 3.6 to 3.9 µB on Mn at the bare face; inside the slab they have 3.0 µB on Mn", "with spins started as in the bulk, the joined cell has 69.0 µB, and its parts 69.9"], "moments_of_the_structures_atoms_bohr_magnetons": [0.0, -0.0, -0.0, -0.0, 0.0, -0.0, -0.0, 0.0, 0.0, -0.0, -0.0, 0.0, 0.0, -0.0, -0.0, 0.0, 0.01, -0.0, -0.06, 0.01, -0.0, -0.0, -0.0, -0.0, 0.0, -0.0, -0.0, 0.0, 0.0, -0.0, -0.0, 0.0, 0.0, -0.0, -0.0, 0.0, 0.0, -0.0, 0.02, 0.0, -0.15, -0.16, 3.59, 3.58, 3.79, 3.79, 3.46, 3.46, -0.18, -0.18, 3.48, 3.49, 2.96, 2.95, -0.16, -0.16, -0.17, -0.18, 3.02, 2.99, 3.57, 3.49, 3.6, 3.62, -0.16, -0.17, 3.82, 3.78, 3.43, 3.57, -0.11, -0.14], "structure": {"cell_A": [[0.0, 5.156, 0.0], [-7.291, 0.0, 0.0], [0.0, 0.0, 43.2]], "symbols": "Be Se Be Se Be Se Be Se Be Se Be Se Be Se Be Se Be Se Be Se Be Se Be Se Be Se Be Se Be Se Be Se Be Se Be Se Be Se Be Se Ge Ge Mn Mn Mn Mn Mn Mn Ge Ge Mn Mn Mn Mn Ge Ge Ge Ge Mn Mn Mn Mn Mn Mn Ge Ge Mn Mn Mn Mn Ge Ge", "substrate_atoms": 40, "positions_from_the_learned_potential_A": [[-1.82, 2.21, 7.56], [-3.64, 1.21, 7.01], [-3.64, 0.01, 8.89], [-1.82, 3.87, 8.95], [-1.82, 2.57, 10.78], [-3.64, 1.28, 10.75], [-3.65, 0.0, 12.58], [-1.82, 3.87, 12.58], [-1.82, 2.58, 14.4], [-3.65, 1.29, 14.4], [-3.65, 0.0, 16.22], [-1.82, 3.87, 16.22], [-1.82, 2.58, 18.04], [-3.65, 1.29, 18.04], [-3.65, 0.01, 19.86], [-1.82, 3.89, 19.85], [-1.83, 2.56, 21.6], [-3.62, 1.3, 21.7], [-3.57, 0.1, 23.57], [-1.79, 3.79, 23.51], [-5.47, 2.21, 7.56], [-7.29, 1.21, 7.01], [-7.29, 0.01, 8.89], [-5.47, 3.87, 8.95], [-5.47, 2.57, 10.78], [-7.29, 1.28, 10.75], [-7.29, 0.0, 12.58], [-5.47, 3.87, 12.58], [-5.47, 2.58, 14.4], [-7.29, 1.29, 14.4], [-7.29, 0.0, 16.22], [-5.47, 3.87, 16.22], [-5.47, 2.58, 18.04], [-7.29, 1.29, 18.04], [-0.0, 0.01, 19.84], [-5.47, 3.87, 19.85], [-5.46, 2.51, 21.59], [-0.03, 1.3, 21.68], [-0.03, 5.13, 23.48], [-5.46, 3.95, 23.26], [-0.67, 3.73, 36.19], [-3.55, 1.15, 36.19], [-5.76, 5.02, 35.82], [-5.76, 2.44, 35.82], [-1.23, 1.15, 35.27], [-2.99, 3.73, 35.27], [-0.35, 3.73, 33.81], [-3.87, 1.15, 33.81], [-4.99, 3.73, 33.81], [-6.52, 1.15, 33.81], [-2.99, 3.73, 32.36], [-1.23, 1.15, 32.36], [-5.76, 5.02, 31.8], [-5.76, 2.44, 31.8], [-3.55, 1.15, 31.43], [-0.67, 3.73, 31.43], [-4.32, 3.73, 30.17], [-7.2, 1.15, 30.17], [-2.11, 5.02, 29.8], [-2.11, 2.44, 29.8], [-4.88, 1.15, 29.24], [-6.64, 3.73, 29.24], [-4.0, 3.73, 27.79], [-0.23, 1.15, 27.79], [-1.34, 3.73, 27.79], [-2.88, 1.15, 27.79], [-6.64, 3.73, 26.33], [-4.88, 1.15, 26.33], [-2.11, 5.02, 25.78], [-2.11, 2.44, 25.78], [-7.2, 1.15, 25.41], [-4.32, 3.73, 25.41]], "relaxed_positions_A": [[-1.82, 2.21, 7.56], [-3.64, 1.21, 7.01], [-3.64, 0.01, 8.89], [-1.82, 3.87, 8.95], [-1.82, 2.57, 10.78], [-3.64, 1.28, 10.75], [-3.65, 0.0, 12.58], [-1.82, 3.87, 12.58], [-1.82, 2.58, 14.4], [-3.65, 1.29, 14.4], [-3.65, 0.0, 16.22], [-1.82, 3.87, 16.22], [-1.82, 2.58, 18.04], [-3.65, 1.29, 18.04], [-3.64, 0.0, 19.88], [-1.82, 3.87, 19.86], [-1.84, 2.56, 21.66], [-3.62, 1.29, 21.72], [-3.61, 0.05, 23.59], [-1.82, 3.8, 23.53], [-5.47, 2.21, 7.56], [-7.29, 1.21, 7.01], [-7.29, 0.01, 8.89], [-5.47, 3.87, 8.95], [-5.47, 2.57, 10.78], [-7.29, 1.28, 10.75], [-7.29, 0.0, 12.58], [-5.47, 3.87, 12.58], [-5.47, 2.58, 14.4], [-7.29, 1.29, 14.4], [-7.29, 0.0, 16.22], [-5.47, 3.87, 16.22], [-5.47, 2.58, 18.04], [-7.29, 1.29, 18.04], [-0.0, 0.0, 19.87], [-5.47, 3.87, 19.84], [-5.45, 2.54, 21.63], [-0.01, 1.3, 21.68], [-0.03, 5.13, 23.48], [-5.45, 3.95, 23.32], [-1.03, 3.43, 36.52], [-3.91, 0.85, 36.52], [-6.12, 4.72, 36.15], [-6.12, 2.14, 36.15], [-1.59, 0.85, 35.59], [-3.35, 3.43, 35.59], [-0.71, 3.43, 34.14], [-4.23, 0.85, 34.14], [-5.35, 3.43, 34.14], [-6.89, 0.85, 34.14], [-3.35, 3.43, 32.68], [-1.59, 0.85, 32.68], [-6.12, 4.72, 32.13], [-6.12, 2.14, 32.13], [-3.91, 0.85, 31.76], [-1.03, 3.43, 31.76], [-4.67, 3.44, 30.46], [-7.54, 0.84, 30.43], [-2.47, 4.71, 30.05], [-2.47, 2.13, 30.07], [-5.21, 0.88, 29.49], [-6.99, 3.4, 29.55], [-4.32, 3.49, 28.04], [-0.52, 0.79, 27.98], [-1.68, 3.38, 28.0], [-3.2, 0.88, 27.98], [-6.89, 3.38, 26.67], [-5.09, 0.72, 26.37], [-2.48, 4.67, 25.92], [-2.43, 2.07, 25.67], [-7.45, 0.92, 25.53], [-4.65, 3.19, 25.55]], "largest_force_eV_per_A": 0.055}, "run_times": ["structure search with the learned potential PET-MAD and D3 (72 atoms): 147 s on 16 vCPUs (AMD EPYC).", "r²SCAN+rVV10 potentials and edges of a bulk crystal in our DFT code (2 atoms): 5 s on 16 vCPUs (Intel Xeon).", "HSE06 band edges of a bulk crystal in our DFT code (2 atoms): 9 s on 16 vCPUs (AMD EPYC).", "r²SCAN+rVV10 relaxation of a slab in our DFT code, 3 runs (32 to 72 atoms): 42 to 673 s each on 16 vCPUs (Intel Xeon).", "r²SCAN+rVV10 single point of a slab in our DFT code, 3 runs (32 to 72 atoms): 41 to 409 s each on 16 vCPUs (Intel Xeon)."]}